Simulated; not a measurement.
{"formula": "Sr7CaRh2O12", "space_group": "R32", "property": "infrared spectrum", "method": {"name": "PBEsol+U (U = 3.5 eV on Rh), from the harmonic vibrations at Γ and the Born charges", "program": "dft", "known_error": "In our tests of r²SCAN on 200 measured infrared and Raman lines of 41 crystals, half of the frequencies were within 1.6% and nine in ten within 7%, soft ones worst, but no intensity was compared with a measurement; none of those tests was on a magnet or was in PBEsol+U."}, "notes": ["By symmetry, the optical modes are 9A1, seen in Raman spectra alone; 12A2, seen in infrared spectra alone; and 21E, seen in both Raman and infrared spectra.", "Only a few kinds of bond are examined in naming a mode's motion, so it may also stretch others.", "The magnetic order has less symmetry than the atoms, and the modes are averaged over its domains, so any splitting that it causes is left out.", "The lines are at their harmonic, transverse frequencies. Stability away from Γ wasn't calculated. Intensities are areas, averaged over directions and for a mole of the formula as it's written. A relative one has the largest as 100, and is null where symmetry forbids the line. Brackets give the direction of the field that is absorbed. Only the main shares of the kinetic energy are given.", "The remaining notes are on the crystal's structure and ground state.", "r²SCAN can choose the wrong magnetic order, or give one to a crystal that really has none."], "caution": "Some of these results are doubtful; see the notes after them.", "values": {"infrared_active_lines": 33, "strongest_line_cm-1": 449, "its_intensity_km_per_mol": 3085, "total_intensity_km_per_mol": 15140, "highest_polar_longitudinal_frequency_cm-1": 565, "lines": [{"frequency_cm-1": 97, "symmetry": "E (⊥ c)", "relative_intensity": 1, "raman_active": true, "kinetic_energy": "Sr 76%"}, {"frequency_cm-1": 112, "symmetry": "A1", "relative_intensity": null, "raman_active": true, "kinetic_energy": "Sr 100%"}, {"frequency_cm-1": 114, "symmetry": "E (⊥ c)", "relative_intensity": 2, "raman_active": true, "kinetic_energy": "Sr 95%"}, {"frequency_cm-1": 115, "symmetry": "A2 (∥ c)", "relative_intensity": 0, "raman_active": false, "kinetic_energy": "Sr 96%"}, {"frequency_cm-1": 117, "symmetry": "E (⊥ c)", "relative_intensity": 0, "raman_active": true, "kinetic_energy": "Sr 98%"}, {"frequency_cm-1": 125, "symmetry": "A2 (∥ c)", "relative_intensity": 0, "raman_active": false, "kinetic_energy": "Sr 91%"}, {"frequency_cm-1": 139, "symmetry": "A2 (∥ c)", "relative_intensity": 7, "raman_active": false, "kinetic_energy": "Sr 75%, Rh 15%"}, {"frequency_cm-1": 140, "symmetry": "E (⊥ c)", "relative_intensity": 5, "raman_active": true, "kinetic_energy": "Sr 58%, Rh 28%"}, {"frequency_cm-1": 153, "symmetry": "E (⊥ c)", "relative_intensity": 1, "raman_active": true, "kinetic_energy": "Sr 84%"}, {"frequency_cm-1": 153, "symmetry": "A1", "relative_intensity": null, "raman_active": true, "kinetic_energy": "Sr 93%"}, {"frequency_cm-1": 164, "symmetry": "E (⊥ c)", "relative_intensity": 23, "raman_active": true, "kinetic_energy": "Rh 44%, Sr 29%, O 26%", "motion": "shifts RhO₆ groups"}, {"frequency_cm-1": 165, "symmetry": "A2 (∥ c)", "relative_intensity": 2, "raman_active": false, "kinetic_energy": "Sr 81%"}, {"frequency_cm-1": 179, "symmetry": "E (⊥ c)", "relative_intensity": 15, "raman_active": true, "kinetic_energy": "Sr 93%"}, {"frequency_cm-1": 184, "symmetry": "E (⊥ c)", "relative_intensity": 42, "raman_active": true, "kinetic_energy": "Sr 67%, O 19%"}, {"frequency_cm-1": 192, "symmetry": "A2 (∥ c)", "relative_intensity": 0, "raman_active": false, "kinetic_energy": "O 95%", "motion": "turns RhO₆ groups"}, {"frequency_cm-1": 196, "symmetry": "A1", "relative_intensity": null, "raman_active": true, "kinetic_energy": "Rh 65%, O 29%", "motion": "shifts RhO₆ groups"}, {"frequency_cm-1": 213, "symmetry": "E (⊥ c)", "relative_intensity": 2, "raman_active": true, "kinetic_energy": "Ca 46%, Sr 29%, O 22%"}, {"frequency_cm-1": 218, "symmetry": "A1", "relative_intensity": null, "raman_active": true, "kinetic_energy": "O 100%", "motion": "turns RhO₆ groups"}, {"frequency_cm-1": 225, "symmetry": "A2 (∥ c)", "relative_intensity": 11, "raman_active": false, "kinetic_energy": "Sr 76%"}, {"frequency_cm-1": 252, "symmetry": "E (⊥ c)", "relative_intensity": 0, "raman_active": true, "kinetic_energy": "O 96%", "motion": "turns RhO₆ groups"}, {"frequency_cm-1": 253, "symmetry": "A2 (∥ c)", "relative_intensity": 0, "raman_active": false, "kinetic_energy": "O 96%", "motion": "bends RhO₆ groups"}, {"frequency_cm-1": 287, "symmetry": "A2 (∥ c)", "relative_intensity": 37, "raman_active": false, "kinetic_energy": "Ca 58%, O 25%"}, {"frequency_cm-1": 291, "symmetry": "E (⊥ c)", "relative_intensity": 1, "raman_active": true, "kinetic_energy": "O 74%, Ca 20%", "motion": "turns RhO₆ groups"}, {"frequency_cm-1": 294, "symmetry": "A1", "relative_intensity": null, "raman_active": true, "kinetic_energy": "O 98%", "motion": "bends RhO₆ groups"}, {"frequency_cm-1": 317, "symmetry": "E (⊥ c)", "relative_intensity": 14, "raman_active": true, "kinetic_energy": "O 78%, Rh 20%", "motion": "bends RhO₆ groups"}, {"frequency_cm-1": 335, "symmetry": "E (⊥ c)", "relative_intensity": 8, "raman_active": true, "kinetic_energy": "O 89%", "motion": "bends RhO₆ groups"}, {"frequency_cm-1": 340, "symmetry": "E (⊥ c)", "relative_intensity": 1, "raman_active": true, "kinetic_energy": "O 98%", "motion": "bends RhO₆ groups"}, {"frequency_cm-1": 366, "symmetry": "E (⊥ c)", "relative_intensity": 3, "raman_active": true, "kinetic_energy": "O 96%", "motion": "bends RhO₆ groups"}, {"frequency_cm-1": 380, "symmetry": "E (⊥ c)", "relative_intensity": 0, "raman_active": true, "kinetic_energy": "O 97%", "motion": "bends RhO₆ groups"}, {"frequency_cm-1": 381, "symmetry": "A2 (∥ c)", "relative_intensity": 31, "raman_active": false, "kinetic_energy": "O 75%, Ca 17%", "motion": "bends RhO₆ groups"}, {"frequency_cm-1": 407, "symmetry": "A2 (∥ c)", "relative_intensity": 39, "raman_active": false, "kinetic_energy": "O 84%", "motion": "bends RhO₆ groups"}, {"frequency_cm-1": 408, "symmetry": "E (⊥ c)", "relative_intensity": 1, "raman_active": true, "kinetic_energy": "O 96%", "motion": "bends RhO₆ groups"}, {"frequency_cm-1": 434, "symmetry": "A1", "relative_intensity": null, "raman_active": true, "kinetic_energy": "O 99%", "motion": "bends RhO₆ groups"}, {"frequency_cm-1": 449, "symmetry": "E (⊥ c)", "relative_intensity": 100, "raman_active": true, "kinetic_energy": "O 81%, Rh 18%", "motion": "stretches Rh–O antisymmetrically"}, {"frequency_cm-1": 450, "symmetry": "A2 (∥ c)", "relative_intensity": 53, "raman_active": false, "kinetic_energy": "O 72%, Rh 22%", "motion": "stretches Rh–O antisymmetrically"}, {"frequency_cm-1": 468, "symmetry": "E (⊥ c)", "relative_intensity": 35, "raman_active": true, "kinetic_energy": "O 93%", "motion": "stretches Rh–O antisymmetrically"}, {"frequency_cm-1": 472, "symmetry": "A1", "relative_intensity": null, "raman_active": true, "kinetic_energy": "O 79%, Rh 20%", "motion": "bends RhO₆ groups"}, {"frequency_cm-1": 495, "symmetry": "A1", "relative_intensity": null, "raman_active": true, "kinetic_energy": "O 94%", "motion": "stretches Rh–O antisymmetrically"}, {"frequency_cm-1": 499, "symmetry": "E (⊥ c)", "relative_intensity": 1, "raman_active": true, "kinetic_energy": "O 94%", "motion": "stretches Rh–O antisymmetrically"}, {"frequency_cm-1": 513, "symmetry": "E (⊥ c)", "relative_intensity": 51, "raman_active": true, "kinetic_energy": "O 85%", "motion": "stretches Rh–O antisymmetrically"}, {"frequency_cm-1": 536, "symmetry": "A2 (∥ c)", "relative_intensity": 2, "raman_active": false, "kinetic_energy": "O 100%", "motion": "stretches Rh–O symmetrically"}, {"frequency_cm-1": 567, "symmetry": "A1", "relative_intensity": null, "raman_active": true, "kinetic_energy": "O 100%", "motion": "stretches Rh–O symmetrically"}]}, "structure": {"cell": {"a": 9.723, "c": 11.646}, "sites": [["Sr", "3a", 0, 0, 0], ["Sr", "9d", 0.3672, 0, 0], ["Sr", "9e", 0.635, 0, 0.5], ["Ca", "3b", 0, 0, 0.5], ["Rh", "6c", 0, 0, 0.2536], ["O", "18f", 0.0252, 0.1828, 0.1523], ["O", "18f", 0.025, 0.8445, 0.6436]], "relaxed_in": "r²SCAN", "starting_structure": "a guess, made by putting other elements into another crystal's structure, and relaxing or resizing it with learned potentials"}, "ground_state": {"method": "r²SCAN", "program": "dft", "energy_above_hull_meV_per_atom": 2, "magnetic_order": "ferromagnetic"}, "notes_on_the_results": {"notes": ["Those differ slightly, which adds to the error of any difference between the runs, and can by itself fail a check.", "In r²SCAN the gap is under 0.3 eV, so the crystal was relaxed again in PBEsol+U, with a U of 3.5 eV on Rh. These results are for that crystal, and the structure that is given is the one from which it began. The new cell is 2.2% smaller, and its gap on the k-mesh is 0.31 eV.", "The Born charges, as means over directions and each element's atoms, are 2.61 for Sr, 2.27 for Ca, 3.19 for Rh and −2.25 for O. A line's dipole needn't follow from the mean Born charges, since their principal values run from 1.60 to 4.10 for Sr, from 1.46 to 3.91 for Ca and from −3.35 to −1.64 for O.", "The remaining notes are on the crystal's structure and ground state.", "A distortion to a lower symmetry strains the crystal by up to 0.8% and shifts atoms by up to 0.04 Å, which is averaged out in the structure that is given.", "Without a U, the gap in r²SCAN of a compound with moments on an open d shell can be several times too narrow.", "The ground state leaves out spin–orbit coupling, which is strong on Rh, and can change or remove the moments, and with them the order and any gap."]}, "run_times": {"this_property": ["PBEsol+U single point, 8 runs (22 atoms, spin-polarised): from 24 s (16 k-points, light settings) to 67 s (32 k-points) on 4 vCPUs (Intel Xeon), summing to 5.5 min.", "PBEsol+U single point (22 atoms, 128 k-points, spin-polarised): 46 s on 16 vCPUs (Intel Xeon).", "PBEsol+U search for the lowest filling of the orbitals, 2 runs (22 atoms, 12 k-points, spin-polarised, light settings): 32 s to 7.1 min each on 4 vCPUs (Intel Xeon).", "PBEsol+U relaxation, 2 runs (22 atoms, spin-polarised): 45 s (128 k-points, 2 steps) and 60 s (54 k-points, 7 steps) on 16 vCPUs (Intel Xeon).", "PBEsol+U single point (22 atoms, 16 k-points, spin-polarised, light settings): 52 s on 4 vCPUs (Intel Xeon).", "PBEsol+U single point with band energies, 2 runs (22 atoms, 128 k-points, spin-polarised): 35 s (bands at 129 k-points) and 49 s (bands at 5 k-points) on 16 vCPUs.", "PBEsol+U DFPT Γ-point phonons, permittivity and Born charges with their ground state (22 atoms, 128 k-points, further k-points of its own for the field's response, spin-polarised): 15 min on 16 vCPUs (Intel Xeon).", "Together these used 6.0 vCPU-hours."]}}